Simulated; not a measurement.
{"formula": "La2PdSi3", "space_group": "P6/mmm", "property": "Bader charges", "method": {"name": "r²SCAN, with Bader's analysis of the density", "program": "our DFT code", "known_error": "In our tests on over 100 crystals, our DFT code's and VASP's mean charges of an element differed by 0.01 e in the median, and by about 0.3 e at most, in perchlorates, where our DFT code's match a calculation with all the electrons."}, "notes": ["Sites are numbered by element in the order of the structure's list, and are given only where an element's atoms differ by 0.05 e or more.", "A Bader charge is not an oxidation state: in a salt it's usually smaller, and in an alloy it also counts how the atoms share the space.", "Our own script averages the atoms' charges, and gives any maximum of the density on a bond between two like atoms of a non-metal or metalloid to those atoms.", "Electrons between the atoms, as in an electride, count as an atom's unless the density has a maximum there."], "caution": "The crystal's structure or ground state is in some doubt; see the notes after the results.", "structure": {"cell": {"a": 8.319, "c": 4.412}, "sites": [["La", "1a", 0, 0, 0], ["La", "3f", 0.5, 0, 0], ["Pd", "2d", "1/3", "2/3", 0.5], ["Si", "6m", 0.1654, 0.3308, 0.5]], "relaxed_in": "r²SCAN", "starting_structure": "a guess, made by putting other elements into another crystal's structure, and relaxing or resizing it with learned potentials"}, "values": {"mean_charges_e": {"La": 1.52, "Pd": -1.15, "Si": -0.63}, "charges_of_unlike_sites_e": {"La1": 1.45, "La2": 1.55}, "mean_basin_volumes_Å3": {"La": 22.3, "Pd": 23.6, "Si": 21.3}}, "ground_state": {"method": "r²SCAN", "program": "our DFT code", "energy_above_hull_meV_per_atom": 0, "magnetic_order": "none"}, "notes_on_the_results": {"notes": ["The remaining notes are on the crystal's structure and ground state.", "Learned potentials relaxed some other structures of this formula and put them higher, and DFT didn't calculate them, so one may still be lower."]}, "run_times": {"this_property": ["Our DFT code, r²SCAN single point with Bader charges (12 atoms, 396 k-points): 28 s on 4 vCPUs (AMD EPYC)."]}}